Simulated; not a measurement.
{"material": "Fm-3m Co₂MnSi(110) on Ia-3 Gd₂O₃(110)", "family": "metals on semiconductors and insulators", "design": {"substrate": "Gd2O3", "film": "Co2MnSi", "fit": 1}, "method": "One abrupt interface between two stoichiometric slabs in vacuum, at 0 K, with the film strained to the substrate. Indices are on the axes of each space group's standard setting. Each crystal was relaxed beforehand in r²SCAN+rVV10 in VASP. The learned potential PET-MAD ranked its faces and endings, and with D3 chose the arrangement, and but for magnetic metals and some other magnets set the film's thinning and inner displacements and each slab's far face, which DFT holds as they are. r²SCAN+rVV10 in our DFT code (PAW, 480 eV, dipole correction) relaxed up to 6 Å on each side of the interface, and the same atoms of each slab alone, for up to three pairs of endings. The values are those of the pair with the highest work of separation less the cost of its two cuts, which is the potential's less what the bare slabs gain in DFT. Band edges are those of the unstrained bulk crystals in HSE06, plus any spin–orbit shift from r²SCAN in VASP, lined up by the atoms' potentials in each slab's middle, and followed to the interface along any field there.", "check_against_measurements": {"summary": "The barriers were compared with published measurements on 249 pairs, whatever face was measured and with a pair's two barriers related by its measured gap, and were 0.45 eV off for electrons and 0.53 for holes (root mean square), with the largest misses on wide gaps. Their differences between two substrates under one metal beat predicting none, though for electrons only narrowly without the gaps of over 5 eV, but those between two metals on one substrate didn't: they were 0.44 eV off against 0.38, though 70% of those measured at 0.2 eV or more had the right sign. The works were compared with those of 62 pairs, mostly from liquid drops on ceramics or glass and then raised by 28% (the median by which the solid metals' calculated surface energies exceed their liquids' measured surface tensions), and were 0.76 J/m² too high on average, most of all on nitrides, SiC and diamond, and their differences were worse than predicting none (1.04 against 0.54 J/m²). The dipole is unchecked. Where two metals' barriers were calculated to differ by 0.65 eV or more, the measured difference was typically a third of that, so a ranking of metals is the calculation's, and may not hold in real contacts. The 25 electron barriers that were calculated at 0.6 eV or less, with 1.5 eV or more for holes, were 0.5 eV too low on average. About a fifth of the library was added after this comparison: most of its magnets, ordered alloys and semimetals, every crystal of over 24 atoms, and those with Pr, Nd or a noble gas. Eleven electron barriers with those metals, seven of them Cr's, were then 0.77 eV off, or 0.43 without Cr on BN, which was 2.2 eV too low. Three more were stopped unfinished.", "properties": {"electron barrier": {"bar": "missed, with an error in a change of substrate of 0.63 eV, against a bar of 0.40 and 1.31 for predicting no change", "least_change_taken_as_resolved": "0.65 eV"}, "hole barrier": {"bar": "missed, with an error in a change of substrate of 0.80 eV, against a bar of 0.40 and 1.71 for predicting no change", "least_change_taken_as_resolved": "0.8 eV"}}, "failed": {"a barrier's change between two metals on one substrate": "an error of 0.44 eV, against a bar of 0.40 and 0.38 for predicting no change", "work of separation": "an error in a change of 1.04 J/m², against a bar of 0.45 and 0.54 for predicting no change"}}, "known_limit": "Against measurements of liquid metals on crystals with a gap, this method's works of separation did worse than predicting no change. They are those of ideal, clean faces, and can be many times the measured ones, above all on diamond, SiC and nitrides. Where our DFT code holds a lanthanide's 4f shell in the core, it uses pslibrary's PAW files with an added f projector. That projector was set by agreement with VASP, so a repeat in VASP isn't wholly independent.", "warnings": ["The 4f electrons of Gd are held in the core, as for a trivalent atom, by pslibrary's PAW files with an added f projector that was set by agreement with VASP.", "Only those faces of Gd₂O₃ that have small cells were tried, so it may have one of lower energy.", "Nothing tests how far the two crystals would react in time, or whether this interface could be grown. Other faces, endings or oxygen contents can give very different values."], "caution": "Some of these results are doubtful; see the notes after them.", "substrate": {"formula": "Gd2O3", "space_group": "Ia-3", "lattice_lengths_A": [10.717, 10.717, 10.717], "face": "(110)", "cells_in_the_ending": 1, "outer_planes_before_relaxing": "GdO₃, Gd₃O₂ at 0.4 Å, O at 0.6 Å, Gd₃O₃ at 2.1 Å", "on_the_relaxed_bare_face": "each element's outermost atom lies at a depth of 0.0 Å for O and 0.2 Å for Gd", "hse06_gap_eV": 5.39, "r2scan_rvv10_gap_without_spin_orbit_coupling_eV": 4.34, "spin_orbit_coupling_included": true, "bare_ionisation_energy_eV": 5.9, "bare_electron_affinity_eV": 0.5}, "film": {"formula": "Co2MnSi", "space_group": "Fm-3m", "lattice_lengths_A": [5.573, 5.573, 5.573], "face": "(110)", "cells_in_the_ending": 1, "outer_planes_before_relaxing": "Co₂MnSi, Co₂MnSi at 2.0 Å", "on_the_relaxed_bare_face": "each element's outermost atom lies at a depth of 0.0 Å for Mn, 0.2 Å for Si and 0.3 Å for Co", "note": "The lattice lengths are the unstrained crystal's, and the bare levels the strained film's.", "bare_work_function_eV": 4.77}, "fit": "4 cells of Co₂MnSi(110) on 1 of Gd₂O₃(110), with [1-11] along [1-1-1], in 81.2 Å² and 196 atoms; the film is strained by −3.9% and −3.9% in the plane and +4.2% along its normal", "values": {"electron_barrier_eV": 2.48, "hole_barrier_eV": 2.91, "work_of_separation_J_per_m2": 1.56, "shortest_distance_across_A": 1.86, "interface_dipole_eV": 1.79}, "standard_errors": {"work_of_separation_J_per_m2": 0.01, "electron_barrier_eV": 0.12, "hole_barrier_eV": 0.12, "interface_dipole_eV": 0.22, "shortest_distance_across_A": 0.02}, "definitions": {"electron_barrier_eV": "The substrate's conduction edge less the Fermi level.", "hole_barrier_eV": "The Fermi level less the substrate's valence edge.", "work_of_separation_J_per_m2": "The energy to part the interface into two relaxed slabs, with the film still strained.", "shortest_distance_across_A": "The shortest distance between an atom of the substrate and one of the film.", "interface_dipole_eV": "How far joining raises the film's levels against the substrate's, from where a common vacuum level puts them.", "standard_errors": "Rough allowances for tied endings, a field in a slab, charge in r²SCAN's bands or a semimetal's gap on the k-mesh. They aren't statistical, and leave out the method's own error."}, "search": ["the learned potential PET-MAD, with D3's dispersion, relaxed 32 placings of 2 pairs of endings, and has a work of separation of 1.31 J/m² for this one", "Gd₂O₃ ends, before relaxing and in one cell of its face, in GdO₃, Gd₃O₂ at 0.4 Å, O at 0.6 Å, Gd₃O₃ at 2.1 Å", "Co₂MnSi ends, before relaxing and in one cell of its face, in Co₂MnSi, Co₂MnSi at 2.0 Å", "the potential has no spin, and was given Y in place of Gd and Ni in place of Co", "in the search, ferromagnetic Co₂MnSi kept its bulk's structure throughout"], "other_endings": ["in the same DFT with Gd₂O₃ ending in Gd₃O₃, GdO₃ at 0.4 Å, GdO₃ at 1.9 Å, Gd₃O₂ at 2.2 Å, which ranks 0.03 J/m² behind: electron barrier 2.24 eV, hole barrier 3.15 eV, dipole +2.24 eV and work of separation 1.53 J/m², with a bare ionisation energy of 5.69 eV for Gd₂O₃ and Mn–O nearest across (its joined cell's furthest atom, of O, moved 0.46 Å; less sure, for an unsettled relaxation)", "another pair of endings ties with the first, in this ranking or in the potential's alone, so its values could have come first"], "bonding": "shortest distance across 1.86 Å (Mn–O, the film's atom first); contacts within 1.17 times their covalent radii and 0.7 Å of both atoms' shortest: Mn–O 3.7 per nm² at 1.86–1.89 Å, Co–Gd 4.9 per nm² at 2.70–2.91 Å, Si–Gd 2.5 per nm² at 3.36–3.55 Å, Mn–Gd 1.2 per nm² at 3.36 Å", "structure": {"cell_A": [[9.281, 0.0, 0.0], [-3.094, 8.75, 0.0], [0.0, 0.0, 43.2]], "symbols": "Gd O O O Gd Gd O O O Gd O Gd O O Gd Gd O O Gd O Gd O O O Gd Gd O O O Gd O Gd O O Gd Gd O O Gd O Gd O O O Gd Gd O O O Gd O Gd O O Gd Gd O O Gd O Gd O O O Gd Gd O O O Gd O Gd O O Gd Gd O O Gd O Gd O O O Gd Gd O O O Gd O Gd O O Gd Gd O O Gd O Co Co Mn Si Co Co Mn Si Co Co Mn Si Co Co Mn Si Co Co Mn Si Co Co Mn Si Co Co Mn Si Co Co Mn Si Co Co Mn Si Co Co Mn Si Co Co Mn Si Co Co Mn Si Co Co Mn Si Co Co Mn Si Co Co Mn Si Co Co Mn Si Co Co Mn Si Co Co Mn Si Co Co Mn Si Co Co Mn Si Co Co Mn Si Co Co Mn Si Co Co Mn Si Co Co Mn Si", "substrate_atoms": 100, "positions_from_the_learned_potential_A": [[1.77, 5.19, 6.84], [5.5, 8.12, 6.81], [5.23, 0.87, 6.77], [3.97, 5.2, 6.89], [4.45, 2.97, 7.04], [-1.78, 7.34, 7.04], [6.57, 3.3, 7.18], [2.1, 3.13, 7.12], [-0.42, 5.6, 7.0], [7.39, 1.2, 7.2], [-0.76, 8.65, 8.37], [4.45, 6.7, 8.39], [2.08, 6.52, 8.51], [-0.49, 2.3, 8.66], [-1.51, 4.33, 8.63], [1.52, 8.74, 8.69], [6.69, 6.4, 8.8], [4.06, 2.18, 9.04], [1.71, 2.02, 8.97], [6.86, 0.11, 9.04], [-1.33, 7.49, 10.4], [6.68, 3.29, 10.44], [4.11, 5.67, 10.41], [-0.48, 5.33, 10.53], [1.74, 5.74, 10.61], [7.92, 1.39, 10.6], [2.07, 3.52, 10.67], [0.83, 7.92, 10.76], [0.86, 0.79, 10.77], [4.46, 3.44, 10.83], [3.95, 8.74, 12.12], [7.54, 4.51, 12.2], [-2.35, 6.8, 12.22], [3.83, 1.87, 12.35], [4.64, 6.56, 12.44], [1.55, 2.19, 12.44], [-0.74, 2.5, 12.54], [2.35, 6.32, 12.67], [1.74, 8.61, 12.68], [5.33, 4.38, 12.76], [7.93, 0.96, 14.1], [2.24, 3.55, 14.17], [-0.86, 5.19, 14.18], [1.01, 0.88, 14.26], [-1.74, 7.38, 14.34], [4.45, 3.01, 14.34], [0.49, 7.81, 14.41], [5.18, 7.49, 14.49], [5.7, 1.11, 14.5], [1.35, 5.61, 14.57], [5.45, 4.3, 15.91], [1.35, 2.32, 15.99], [8.27, 2.14, 16.01], [2.6, 6.7, 16.14], [4.64, 0.0, 16.23], [-1.55, 4.38, 16.23], [3.58, 2.05, 16.32], [-2.08, 6.61, 16.46], [4.83, 6.43, 16.47], [0.74, 4.45, 16.55], [4.83, 3.14, 17.89], [0.49, 7.64, 17.96], [1.01, 1.26, 17.97], [5.7, 0.94, 18.05], [7.93, 1.37, 18.12], [1.74, 5.74, 18.12], [5.18, 7.87, 18.2], [7.04, 3.56, 18.28], [3.95, 5.2, 18.29], [-1.74, 7.79, 18.36], [0.86, 4.36, 19.64], [4.43, 0.14, 19.74], [3.84, 2.41, 19.76], [6.92, 6.24, 19.91], [1.56, 2.19, 19.94], [4.65, 6.55, 19.97], [2.38, 6.9, 20.04], [8.54, 1.94, 20.22], [-1.33, 4.23, 20.18], [-0.9, 8.75, 20.28], [1.8, 5.35, 21.59], [5.31, 7.92, 21.77], [5.33, 0.88, 21.72], [4.15, 5.23, 21.74], [4.46, 3.03, 21.9], [-1.76, 7.36, 21.9], [6.67, 3.45, 21.93], [2.18, 3.15, 21.92], [-0.46, 5.49, 21.98], [7.55, 1.23, 22.13], [-0.7, 8.72, 23.16], [4.43, 6.73, 23.47], [2.2, 6.65, 23.24], [-0.41, 2.41, 23.33], [-1.45, 4.39, 23.55], [1.5, 8.68, 23.57], [6.65, 6.27, 23.97], [3.95, 2.16, 24.1], [1.71, 1.94, 23.63], [6.86, 0.04, 24.18], [2.95, 7.48, 36.43], [1.41, 5.29, 36.43], [0.63, 7.48, 36.43], [-0.91, 5.29, 36.43], [-0.14, 6.38, 34.37], [1.41, 8.57, 34.37], [0.63, 4.2, 34.37], [2.18, 6.38, 34.37], [2.95, 7.48, 32.32], [1.41, 5.29, 32.32], [0.63, 7.48, 32.32], [-0.91, 5.29, 32.32], [-0.14, 6.38, 30.27], [1.41, 8.57, 30.27], [0.63, 4.2, 30.27], [2.18, 6.38, 30.27], [2.95, 7.48, 28.21], [1.41, 5.29, 28.21], [0.63, 7.48, 28.21], [-0.91, 5.29, 28.21], [-0.14, 6.38, 26.16], [1.41, 8.57, 26.16], [0.63, 4.2, 26.16], [2.18, 6.38, 26.16], [6.05, 5.29, 36.43], [4.5, 3.1, 36.43], [3.73, 5.29, 36.43], [2.18, 3.1, 36.43], [2.95, 4.2, 34.37], [4.5, 6.38, 34.37], [3.73, 2.01, 34.37], [5.27, 4.2, 34.37], [6.05, 5.29, 32.32], [4.5, 3.1, 32.32], [3.73, 5.29, 32.32], [2.18, 3.1, 32.32], [2.95, 4.2, 30.27], [4.5, 6.38, 30.27], [3.73, 2.01, 30.27], [5.27, 4.2, 30.27], [6.05, 5.29, 28.21], [4.5, 3.1, 28.21], [3.73, 5.29, 28.21], [2.18, 3.1, 28.21], [2.95, 4.2, 26.16], [4.5, 6.38, 26.16], [3.73, 2.01, 26.16], [5.27, 4.2, 26.16], [2.95, 0.92, 36.43], [-1.69, 7.48, 36.43], [0.63, 0.92, 36.43], [5.27, 7.48, 36.43], [6.05, 8.57, 34.37], [1.41, 2.01, 34.37], [6.82, 6.38, 34.37], [-0.91, 8.57, 34.37], [2.95, 0.92, 32.32], [-1.69, 7.48, 32.32], [0.63, 0.92, 32.32], [5.27, 7.48, 32.32], [6.05, 8.57, 30.27], [1.41, 2.01, 30.27], [6.82, 6.38, 30.27], [-0.91, 8.57, 30.27], [2.95, 0.92, 28.21], [-1.69, 7.48, 28.21], [0.63, 0.92, 28.21], [5.27, 7.48, 28.21], [6.05, 8.57, 26.16], [1.41, 2.01, 26.16], [6.82, 6.38, 26.16], [-0.91, 8.57, 26.16], [-0.14, 3.1, 36.43], [7.59, 0.92, 36.43], [6.82, 3.1, 36.43], [5.27, 0.92, 36.43], [6.05, 2.01, 34.37], [7.59, 4.2, 34.37], [3.73, 8.57, 34.37], [8.37, 2.01, 34.37], [-0.14, 3.1, 32.32], [7.59, 0.92, 32.32], [6.82, 3.1, 32.32], [5.27, 0.92, 32.32], [6.05, 2.01, 30.27], [7.59, 4.2, 30.27], [3.73, 8.57, 30.27], [8.37, 2.01, 30.27], [-0.14, 3.1, 28.21], [7.59, 0.92, 28.21], [6.82, 3.1, 28.21], [5.27, 0.92, 28.21], [6.05, 2.01, 26.16], [7.59, 4.2, 26.16], [3.73, 8.57, 26.16], [8.37, 2.01, 26.16]], "relaxed_positions_A": [[1.77, 5.19, 6.84], [5.5, 8.12, 6.81], [5.23, 0.87, 6.77], [3.97, 5.2, 6.89], [4.45, 2.97, 7.04], [-1.78, 7.34, 7.04], [6.57, 3.3, 7.18], [2.1, 3.13, 7.12], [-0.42, 5.6, 7.0], [7.39, 1.2, 7.2], [-0.76, 8.65, 8.37], [4.45, 6.7, 8.39], [2.08, 6.52, 8.51], [-0.49, 2.3, 8.66], [-1.51, 4.33, 8.63], [1.52, 8.74, 8.69], [6.69, 6.4, 8.8], [4.06, 2.18, 9.04], [1.71, 2.02, 8.97], [6.86, 0.11, 9.04], [-1.33, 7.49, 10.4], [6.68, 3.29, 10.44], [4.11, 5.67, 10.41], [-0.48, 5.33, 10.53], [1.74, 5.74, 10.61], [7.92, 1.39, 10.6], [2.07, 3.52, 10.67], [0.83, 7.92, 10.76], [0.86, 0.79, 10.77], [4.46, 3.44, 10.83], [3.95, 8.74, 12.12], [7.54, 4.51, 12.2], [-2.35, 6.8, 12.22], [3.83, 1.87, 12.35], [4.64, 6.56, 12.44], [1.55, 2.19, 12.44], [-0.74, 2.5, 12.54], [2.35, 6.32, 12.67], [1.74, 8.61, 12.68], [5.33, 4.38, 12.76], [7.93, 0.96, 14.1], [2.24, 3.55, 14.17], [-0.86, 5.19, 14.18], [1.01, 0.88, 14.26], [-1.74, 7.38, 14.34], [4.45, 3.01, 14.34], [0.49, 7.81, 14.41], [5.18, 7.49, 14.49], [5.7, 1.11, 14.5], [1.35, 5.61, 14.57], [5.45, 4.3, 15.91], [1.35, 2.32, 15.99], [8.27, 2.14, 16.01], [2.6, 6.7, 16.14], [4.64, 0.0, 16.23], [-1.55, 4.38, 16.23], [3.58, 2.05, 16.32], [-2.08, 6.61, 16.46], [4.83, 6.43, 16.47], [0.74, 4.45, 16.55], [4.83, 3.14, 17.89], [0.49, 7.64, 17.96], [1.01, 1.26, 17.97], [5.7, 0.94, 18.05], [7.93, 1.37, 18.12], [1.74, 5.74, 18.12], [5.18, 7.87, 18.2], [7.04, 3.56, 18.28], [3.95, 5.2, 18.29], [-1.74, 7.79, 18.36], [0.84, 4.35, 19.67], [4.43, 0.14, 19.78], [3.84, 2.42, 19.8], [6.93, 6.24, 19.92], [1.54, 2.17, 20.0], [4.64, 6.55, 20.0], [2.37, 6.89, 20.07], [8.52, 1.92, 20.24], [-1.35, 4.22, 20.23], [-0.89, 8.73, 20.31], [1.77, 5.34, 21.64], [5.29, 7.88, 21.82], [5.29, 0.84, 21.78], [4.14, 5.23, 21.8], [4.44, 3.0, 21.95], [-1.76, 7.36, 21.94], [6.66, 3.45, 22.0], [2.14, 3.13, 22.01], [-0.48, 5.47, 22.06], [7.52, 1.2, 22.15], [-0.73, 8.78, 23.22], [4.4, 6.69, 23.55], [2.17, 6.64, 23.32], [-0.42, 2.39, 23.37], [-1.44, 4.32, 23.67], [1.45, 8.66, 23.71], [6.68, 6.32, 23.97], [4.01, 2.24, 24.13], [1.66, 1.97, 23.81], [6.89, 0.08, 24.16], [2.98, 7.55, 36.5], [1.44, 5.36, 36.5], [0.66, 7.55, 36.5], [-0.89, 5.36, 36.5], [-0.11, 6.46, 34.45], [1.44, 8.64, 34.45], [0.66, 4.27, 34.45], [2.21, 6.46, 34.45], [2.98, 7.55, 32.4], [1.44, 5.36, 32.4], [0.66, 7.55, 32.4], [-0.89, 5.36, 32.4], [-0.11, 6.47, 30.37], [1.42, 8.64, 30.36], [0.66, 4.27, 30.4], [2.21, 6.46, 30.36], [3.02, 7.58, 28.33], [1.44, 5.34, 28.37], [0.66, 7.53, 28.39], [-0.87, 5.36, 28.34], [-0.08, 6.5, 26.38], [1.42, 8.59, 26.49], [0.69, 4.27, 26.27], [2.22, 6.47, 26.35], [6.08, 5.36, 36.5], [4.53, 3.17, 36.5], [3.76, 5.36, 36.5], [2.21, 3.17, 36.5], [2.98, 4.27, 34.45], [4.53, 6.46, 34.45], [3.76, 2.08, 34.45], [5.3, 4.27, 34.45], [6.08, 5.36, 32.4], [4.53, 3.17, 32.4], [3.76, 5.36, 32.4], [2.21, 3.17, 32.4], [2.99, 4.29, 30.37], [4.52, 6.45, 30.36], [3.76, 2.09, 30.39], [5.3, 4.27, 30.35], [6.11, 5.4, 28.33], [4.53, 3.14, 28.32], [3.76, 5.35, 28.38], [2.24, 3.18, 28.36], [3.05, 4.31, 26.36], [4.5, 6.41, 26.45], [3.83, 2.08, 26.0], [5.35, 4.31, 26.43], [2.98, 0.99, 36.5], [-1.66, 7.55, 36.5], [0.66, 0.99, 36.5], [5.3, 7.55, 36.5], [6.08, 8.64, 34.45], [1.44, 2.08, 34.45], [6.85, 6.46, 34.45], [-0.89, 8.64, 34.45], [2.98, 0.99, 32.4], [-1.66, 7.55, 32.4], [0.66, 0.99, 32.4], [5.3, 7.55, 32.4], [6.08, 8.65, 30.37], [1.42, 2.07, 30.37], [6.85, 6.46, 30.38], [-0.89, 8.64, 30.35], [3.03, 1.02, 28.35], [-1.68, 7.51, 28.31], [0.67, 0.96, 28.39], [5.31, 7.55, 28.33], [6.13, 8.69, 26.4], [1.47, 2.04, 26.5], [6.82, 6.45, 25.85], [-0.84, 8.67, 26.41], [-0.11, 3.17, 36.5], [7.62, 0.99, 36.5], [6.85, 3.17, 36.5], [5.3, 0.99, 36.5], [6.08, 2.08, 34.45], [7.62, 4.27, 34.45], [3.76, 8.64, 34.45], [8.4, 2.08, 34.45], [-0.11, 3.17, 32.4], [7.62, 0.99, 32.4], [6.85, 3.17, 32.4], [5.3, 0.99, 32.4], [6.08, 2.1, 30.37], [7.61, 4.26, 30.37], [3.75, 8.65, 30.38], [8.39, 2.08, 30.36], [-0.08, 3.19, 28.39], [7.62, 0.95, 28.32], [6.86, 3.16, 28.38], [5.33, 0.99, 28.34], [6.16, 2.13, 26.39], [7.62, 4.25, 26.46], [3.76, 8.64, 26.01], [8.48, 2.14, 26.39]], "largest_force_eV_per_A": 0.483}, "notes_on_the_results": {"warnings": ["Relaxation hadn't settled in the joined cell (0.48 eV/Å)."]}, "run_times": ["structure search with the learned potential PET-MAD and D3 (196 atoms): 421 s on 16 vCPUs (AMD EPYC).", "r²SCAN+rVV10 potentials and edges of a bulk crystal in our DFT code (40 atoms): 15 s on 16 vCPUs (AMD EPYC).", "HSE06 band edges of a bulk crystal in our DFT code (40 atoms): 206 s on 60 vCPUs (AMD EPYC).", "r²SCAN+rVV10 relaxation of a slab in our DFT code, 8 runs (100 to 196 atoms): 202 to 8,933 s each on 16 vCPUs (AMD EPYC).", "r²SCAN+rVV10 single point of a slab in our DFT code, 2 runs (196 atoms): 3,318 to 4,040 s each on 60 vCPUs (Intel Xeon).", "r²SCAN+rVV10 single point of a slab in our DFT code, 2 runs (100 atoms): 213 to 309 s each on 16 vCPUs (AMD EPYC).", "r²SCAN+rVV10 relaxation of a slab in our DFT code (96 atoms): 541 s on 16 vCPUs (AMD EPYC).", "r²SCAN+rVV10 single point of a slab in our DFT code (96 atoms): 286 s on 16 vCPUs (AMD EPYC)."]}